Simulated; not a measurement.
{"formula": "PbHfF6", "space_group": "Cmme", "property": "lattice thermal conductivity", "of": {"temperature_K": 300}, "method": {"name": "harmonic phonons by finite displacements in r²SCAN", "program": "Our DFT code for the forces and phonopy 4.13 for the interpolation, with our own scripts for the force constants and sums", "known_error": "In our tests of r²SCAN, 11 of 136 crystals with a measured structure had an imaginary mode, and in 7 crystals whose lowest mode was at 20i to 73i cm⁻¹, VASP's lay within 9 cm⁻¹ of it."}, "notes": ["The vibrations are calculated without spin–orbit coupling, which can shift them with such heavy atoms.", "The remaining notes are on the crystal's structure and ground state.", "The gap of a halide in r²SCAN is typically 25 to 35% too narrow, by our tests.", "With spin–orbit coupling a gap in r²SCAN is usually too narrow, so it needn't be nearer the real one than the gap without."], "caution": "Some of these results are doubtful; see the notes after them.", "structure": {"cell": {"a": 7.497, "b": 11.19, "c": 5.331}, "sites": [["Pb", "4g", 0, 0.25, 0.4684], ["Hf", "4a", 0.25, 0, 0], ["F", "8m", 0, 0.0698, 0.16], ["F", "16o", 0.1874, 0.1276, 0.7448]], "relaxed_in": "r²SCAN", "starting_structure": "a guess, made by putting other elements into another crystal's structure, and relaxing or resizing it with learned potentials"}, "values": {"conductivity_W_per_m_K": null}, "ground_state": {"method": "r²SCAN", "program": "our DFT code", "energy_above_hull_meV_per_atom": 0, "magnetic_order": "none"}, "notes_on_the_results": {"notes": ["No conductivity was calculated, since the Boltzmann equation needs every phonon to be real.", "There are imaginary modes at 1 of the 6 wavevectors that were calculated. The lowest calculated mode is 29i cm⁻¹ at Γ. It has 100% of its kinetic energy on F. F moves furthest. So the crystal would distort at 0 K, unless zero-point motion prevents it. Heat can make such a structure stable, which harmonic phonons can't show."]}, "run_times": {"this_property": ["Our DFT code, r²SCAN single point, 15 runs (16 atoms, 64 k-points): 21 to 46 s each on 4 vCPUs (Intel Xeon), summing to 9.9 min.", "Our DFT code, r²SCAN single point, 45 runs (32 atoms, 32 k-points): 10 to 37 s each on 16 vCPUs, summing to 17 min.", "Our DFT code, r²SCAN DFPT permittivity and Born charges with their ground state (16 atoms, 54 k-points, further k-points of its own for the field's response): 16 s on 16 vCPUs (Intel Xeon).", "phonopy, phonon spectrum and thermal properties from given force constants (16 atoms): 4 s on 4 vCPUs (AMD EPYC).", "phonopy, phonon density of states from given force constants (16 atoms): 3 s on 4 vCPUs (AMD EPYC).", "Together these used 5.3 vCPU-hours."]}}